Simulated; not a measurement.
{"formula": "AtCl3", "space_group": "Cmc2_1", "property": "band gap", "method": {"name": "HSE06, without phonons or spin–orbit coupling, but for the values that name the coupling", "program": "dft", "known_error": "In our tests on 150 semiconductors to which it gave 1 to 4 eV, HSE06 missed the measured gap by 0.3 eV on average, and was up to about 1 eV too narrow in ionic ones."}, "notes": ["The change that spin–orbit coupling makes to the gap is from HSE06 made self-consistent with it.", "In our tests on 16 gaps under 4 eV, HSE06 with the coupling was 0.2 eV narrower than measured on average, and it can be 1 eV narrower in an ionic crystal.", "Coordinates of k are in the reciprocal axes of the conventional cell.", "The remaining notes are on the crystal's structure and ground state.", "Nearly all the compounds of At from which the hull is built are copies of like elements' compounds, so a missing competing phase is likelier than usual.", "Spin–orbit coupling, left out unless a result names it, is strong in At. In our r²SCAN tests it raised four astatides' formation energies by 0.2 eV per At atom, lowered KAtF₄'s by as much, and narrowed the astatides' gaps by up to 0.9 eV."], "structure": {"cell": {"a": 6.51, "b": 9.624, "c": 7.828}, "sites": [["At", "4a", 0, 0.1662, 0], ["Cl", "4a", 0, 0.0889, 0.3413], ["Cl", "4a", 0, 0.2672, 0.7112], ["Cl", "4a", 0, 0.4017, 0.1281]], "relaxed_in": "r²SCAN+rVV10", "starting_structure": "a guess, made by putting other elements into another crystal's structure, with its cell estimated from like compounds, by learned potentials and a fit to DFT's volumes"}, "values": {"band_gap_eV": 2.32, "gap_type": "direct", "valence_top_at": "zone-boundary point k = (0, 1, 0)", "conduction_bottom_at": "zone-boundary point k = (0, 1, 0)", "least_direct_gap_eV": 2.32, "band_gap_with_spin_orbit_eV": 2.37, "gap_type_with_spin_orbit": "indirect", "least_direct_gap_with_spin_orbit_eV": 2.5}, "ground_state": {"method": "r²SCAN+rVV10", "program": "dft", "energy_above_hull_meV_per_atom": 24, "band_gap_eV": 1.56, "band_gap_with_spin_orbit_eV": 1.6, "magnetic_order": "none"}, "notes_on_the_results": {"notes": ["The remaining notes are on the crystal's structure and ground state.", "The crystal lies 24 meV per atom above another structure of this formula, one built by analogy with a form of ICl₃, in space group P-1, made of separate At₂Cl₆ molecules."]}, "run_times": {"this_property": ["HSE06 single point with band energies (8 atoms, 48 k-points, bands at 4 k-points): 24 s on 16 vCPUs (AMD EPYC).", "HSE06 single point with band energies (8 atoms, 3×3×3 k-mesh, bands at 3 k-points): 31 s on 16 vCPUs (Intel Xeon).", "HSE06+SOC single point with band energies (8 atoms, 3×3×3 k-mesh, bands at 3 k-points): 3.8 min on 16 vCPUs (Intel Xeon).", "Together these used 76 vCPU-minutes."]}}